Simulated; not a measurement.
{"formula": "Rb2NaScAt6", "space_group": "Fm-3m", "property": "relaxed structure and formation energy", "method": {"name": "r²SCAN+rVV10", "program": "our DFT code", "known_error": "On compounds with a large volume per atom in our tests, it missed measured formation enthalpies by 0.06 eV per atom and volumes by 1.7% on average."}, "notes": ["A learned potential took the relaxation's first steps, and DFT finished it. No distortion of lower symmetry was looked for, except any that an order of spins or orbitals brings, so the crystal may be unstable against one.", "The values with spin–orbit coupling rest on a further run, with no atom moved. All the others leave it out. In our tests on six compounds, our DFT code and VASP differed by 0.01 eV per atom on average in the coupling's effect on the formation energy.", "The hull is built from a list of measured and predicted phases of these elements, in the same method. Most of those were relaxed by a learned potential and then loosely by DFT, which in a few left the potential's cell as it was.", "Our list of phases has no other structure of this formula, so none was compared.", "Nearly all the compounds of At from which the hull is built are copies of like elements' compounds, so a missing competing phase is likelier than usual.", "Spin–orbit coupling, left out unless a result names it, is strong in At. In our r²SCAN tests it raised four astatides' formation energies by 0.2 eV per At atom, lowered KAtF₄'s by as much, and narrowed the astatides' gaps by up to 0.9 eV.", "Astatine has no stable isotope, so this crystal is radioactive.", "The gap in r²SCAN+rVV10 is typically 20 to 30% too narrow, by our tests.", "With spin–orbit coupling a gap in r²SCAN+rVV10 is usually too narrow, so it needn't be nearer the real one than the gap without."], "values": {"formation_energy_eV_per_atom": -1.276, "energy_above_hull_meV_per_atom": 45, "band_gap_eV": 2.16, "gap_is_direct": false, "least_direct_gap_eV": 2.17, "density_g_per_cm3": 5.54, "volume_Å3_per_atom": 44.94, "magnetic_order": "none", "formation_energy_with_spin_orbit_eV_per_atom": -1.156, "band_gap_with_spin_orbit_eV": 1.71, "least_direct_gap_with_spin_orbit_eV": 1.71, "dimensions_of_bonding": 3, "is_polar": false, "nearest_neighbours_Å": {"Sc–At": 2.96, "Na–At": 3.12, "Rb–At": 4.3}, "neighbours": {"Rb": "12 At at 4.30 Å [RbAt₁₂ cuboctahedron]", "Na": "6 At at 3.12 Å [NaAt₆ octahedron]", "Sc": "6 At at 2.96 Å [ScAt₆ octahedron]", "At": "1 Sc at 2.96 Å, 1 Na at 3.12 Å and 4 Rb at 4.30 Å"}, "lowest_mixture_of_other_formulas": [{"formula": "RbAt", "space_group": "Pm-3m", "share_of_atoms": 0.4, "formation_energy_eV_per_atom": -1.516, "structure_is_by_analogy": true}, {"formula": "ScAt3", "space_group": "R-3", "share_of_atoms": 0.4, "formation_energy_eV_per_atom": -1.157, "structure_is_by_analogy": true}, {"formula": "NaAt", "space_group": "Fm-3m", "share_of_atoms": 0.2, "formation_energy_eV_per_atom": -1.26, "structure_is_by_analogy": true}], "energy_above_that_mixture_meV_per_atom": 45}, "structure": {"cell": {"a": 12.159}, "sites": [["Rb", "8c", 0.25, 0.25, 0.25], ["Na", "4a", 0, 0, 0], ["Sc", "4b", 0.5, 0.5, 0.5], ["At", "24e", 0.257, 0, 0]], "relaxed_in": "r²SCAN+rVV10", "before_relaxation": {"source": "a guess, made by putting other elements into another crystal's structure, with its cell estimated from like compounds, by learned potentials and a fit to DFT's volumes", "space_group": "Fm-3m", "cell": {"a": 12.11}, "sites": [["Rb", "8c", 0.25, 0.25, 0.25], ["Na", "4a", 0, 0, 0], ["Sc", "4b", 0.5, 0.5, 0.5], ["At", "24e", 0.2562, 0, 0]]}}, "notes_on_the_results": {"notes": ["The formation energy is relative to bcc Rb, bcc Na, hcp Sc (ferromagnetic in r²SCAN+rVV10, unlike the real metal; the moments lower that metal by about 40 meV per Sc atom) and solid At₂ (a calculated form, as the solid has never been made).", "The relaxed crystal is itself among the listed phases, one built by analogy with a form of Rb₂NaScI₆.", "No moments survive from a start with parallel spins.", "The band gap is indirect, from Γ to X. The least direct gap lies at Γ."]}, "run_times": {"relaxation_and_ground_state": ["The learned potential PET-MAD, first guess at the structure, which DFT may not use (10 atoms): 12 s on 4 vCPUs (AMD EPYC).", "Our DFT code, r²SCAN+rVV10 single point, 2 runs (10 atoms): 22 s (16 k-points) and 71 s (3×3×3 k-mesh, spin-polarised) on 4 vCPUs (Intel Xeon).", "Our DFT code, r²SCAN+rVV10 relaxation (10 atoms, 3×3×3 k-mesh, 13 steps): 5.5 min on 4 vCPUs (Intel Xeon).", "Our DFT code, r²SCAN+rVV10 relaxation (10 atoms, 5×5×5 k-mesh, 2 steps): 24 s on 16 vCPUs (Intel Xeon).", "Our DFT code, r²SCAN+rVV10 single point with band energies, 2 runs (10 atoms, 3×3×3 k-mesh): 34 s (bands at 10 k-points) and 41 s (bands at 22 k-points) on 4 vCPUs (Intel Xeon).", "Our DFT code, r²SCAN+rVV10+SOC single point with band energies, 2 runs (10 atoms, 16 k-points): 1.7 min (bands at 8 k-points) and 5.0 min (with a search for the band edges over many further k-points) on 16 vCPUs (Intel Xeon).", "Together these used 2.5 vCPU-hours."]}}